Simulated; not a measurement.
{"material": "amorphous Si₄₁Y₃₇Sc₁₅Al₇ oxide", "family": "silicate, aluminate and oxynitride glasses", "design": {"Al": 7, "Mg": 0, "Sr": 0, "La": 0, "Y": 37, "Sc": 15, "Ta": 0, "Ti": 0, "nitrogen": 0}, "nominal_atomic_percent": {"Si": 15.16, "Y": 13.68, "Sc": 5.54, "Al": 2.59, "O": 63.03}, "method": "One small cell of this glass, which a learned potential quenched from the melt. r²SCAN in the DFT code relaxed the atoms without spin, in a cell whose volume the potential had set, and HSE06 was run on the result. A gap lies between a cell's highest filled and lowest empty levels at Γ, so tail and defect states count. The formation energy is from the elements' crystals and O₂ and N₂ molecules, with no correction. The quench is many orders of magnitude faster than any real melt's, and the glass has no hydrogen or pores, so a deposited film may be denser or lighter. This composition may crystallise or unmix when it is really melted.", "check_against_measurements": "None of these values has been checked against measurements.", "atoms_in_the_cell": {"Al": 1, "O": 50, "Sc": 4, "Si": 13, "Y": 11}, "shows_crystalline_order": false, "formation_energy_ev_per_atom": -3.374, "r2scan_gap_ev": 4.584, "hse06_gap_ev": 5.761, "relaxation": {"converged": true, "steps": 7, "energy_change_ev": -0.095, "largest_force_left_ev_per_angstrom": 0.054}, "structure_from_the_learned_potential": {"cubic_cell_side_angstrom": 10.17, "positions_angstrom": {"Al": [[8.643, 8.389, 7.128]], "O": [[8.185, 5.138, 4.936], [9.584, 7.993, 0.618], [1.76, 0.096, 7.061], [8.315, 6.721, 7.83], [3.01, 4.682, 4.546], [4.743, 5.934, 7.176], [5.06, 7.155, 1.704], [2.004, 5.4, 6.758], [0.734, 3.493, 5.628], [0.012, 1.827, 7.986], [6.845, 1.127, 2.052], [2.831, 5.265, 1.635], [7.851, 9.482, 8.285], [9.809, 5.709, 2.124], [8.603, 3.856, 7.479], [2.55, 1.624, 9.086], [3.09, 7.651, 8.307], [4.91, 1.012, 6.651], [5.185, 4.603, 2.051], [9.752, 1.511, 3.753], [5.758, 6.625, 4.663], [9.658, 9.357, 5.86], [4.729, 8.735, 5.856], [8.12, 2.184, 9.662], [7.392, 5.2, 0.735], [7.092, 8.947, 0.74], [2.803, 8.844, 0.807], [7.36, 1.337, 4.78], [2.317, 1.6, 4.072], [7.313, 8.422, 5.887], [3.286, 2.99, 6.518], [5.993, 3.49, 6.315], [4.319, 2.209, 0.922], [1.3, 2.923, 2.12], [4.944, 1.832, 3.805], [8.637, 7.751, 3.105], [3.411, 9.386, 3.216], [5.685, 7.755, 8.694], [0.011, 3.897, 9.521], [1.081, 0.211, 2.182], [0.619, 10.002, 9.433], [7.206, 3.365, 3.126], [6.198, 9.162, 3.673], [0.374, 7.949, 7.575], [1.992, 8.336, 5.362], [4.443, 5.696, 9.784], [4.892, 0.226, 9.457], [1.107, 6.175, 9.717], [1.149, 7.853, 2.637], [4.919, 2.72, 8.631]], "Sc": [[1.521, 8.081, 9.551], [5.782, 9.606, 7.784], [0.944, 4.741, 0.983], [3.81, 0.417, 4.883]], "Si": [[5.989, 8.216, 4.944], [4.827, 2.625, 6.967], [2.215, 4.041, 5.842], [4.096, 1.647, 9.591], [9.193, 2.932, 8.693], [4.336, 5.787, 1.264], [2.129, 9.107, 2.252], [1.028, 1.61, 3.066], [4.395, 6.755, 8.531], [0.986, 8.966, 6.404], [9.852, 7.33, 2.106], [6.547, 1.899, 3.485], [1.273, 0.894, 8.414]], "Y": [[0.16, 5.568, 7.897], [8.828, 3.094, 5.168], [7.452, 7.103, 9.932], [8.443, 9.756, 4.048], [6.531, 3.195, 0.804], [3.462, 3.315, 2.832], [5.182, 9.377, 1.58], [8.649, 0.013, 0.056], [3.414, 6.722, 5.571], [6.851, 5.439, 6.557], [7.261, 5.649, 3.028]]}}, "structure_relaxed_by_dft": {"cubic_cell_side_angstrom": 10.17, "positions_angstrom": {"Al": [[8.631, 8.382, 7.155]], "O": [[8.178, 5.112, 4.885], [9.594, 8.022, 0.607], [1.741, 0.067, 7.121], [8.303, 6.7, 7.815], [3.051, 4.68, 4.573], [4.761, 5.945, 7.191], [5.1, 7.141, 1.725], [2.02, 5.37, 6.778], [0.771, 3.476, 5.583], [0.023, 1.849, 7.98], [6.9, 1.102, 2.011], [2.827, 5.3, 1.664], [7.813, 9.459, 8.314], [9.817, 5.724, 2.081], [8.615, 3.848, 7.443], [2.532, 1.638, 9.105], [3.069, 7.641, 8.281], [4.936, 1.012, 6.637], [5.18, 4.608, 2.031], [9.782, 1.477, 3.751], [5.762, 6.629, 4.665], [9.643, 9.367, 5.912], [4.717, 8.733, 5.866], [8.105, 2.191, 9.628], [7.366, 5.211, 0.712], [7.089, 8.925, 0.763], [2.812, 8.795, 0.821], [7.394, 1.361, 4.736], [2.369, 1.597, 4.061], [7.297, 8.41, 5.905], [3.287, 2.975, 6.536], [5.984, 3.484, 6.306], [4.31, 2.205, 0.916], [1.304, 2.939, 2.149], [4.986, 1.815, 3.737], [8.6, 7.748, 3.059], [3.414, 9.364, 3.231], [5.654, 7.774, 8.731], [10.137, 3.926, 9.52], [1.144, 0.23, 2.172], [0.593, 10.029, 9.485], [7.194, 3.367, 3.051], [6.191, 9.179, 3.696], [0.342, 7.959, 7.634], [1.922, 8.283, 5.401], [4.418, 5.718, 9.799], [4.872, 0.23, 9.454], [1.111, 6.187, 9.733], [1.12, 7.879, 2.654], [4.92, 2.728, 8.635]], "Sc": [[1.518, 8.095, 9.548], [5.75, 9.583, 7.79], [0.958, 4.75, 0.972], [3.872, 0.437, 4.819]], "Si": [[5.977, 8.215, 4.96], [4.829, 2.623, 6.97], [2.239, 4.034, 5.844], [4.086, 1.658, 9.588], [9.186, 2.939, 8.673], [4.33, 5.803, 1.273], [2.137, 9.095, 2.259], [1.063, 1.605, 3.069], [4.383, 6.756, 8.539], [0.97, 8.951, 6.453], [9.843, 7.343, 2.093], [6.594, 1.889, 3.431], [1.251, 0.895, 8.448]], "Y": [[0.171, 5.566, 7.904], [8.878, 3.094, 5.16], [7.463, 7.108, 9.912], [8.457, 9.732, 4.083], [6.518, 3.22, 0.77], [3.466, 3.339, 2.831], [5.187, 9.362, 1.568], [8.607, 0.031, 0.093], [3.398, 6.721, 5.612], [6.857, 5.431, 6.526], [7.223, 5.662, 2.994]]}}, "run_times": ["a learned potential's quench at 7 K/ps in LAMMPS, 4 melts to a run, 4 runs (398 to 403 atoms): 3,812 to 3,840 s each on 4 vCPUs (AMD EPYC).", "a learned potential's quench of 6 small cells in LAMMPS (81 atoms): 192 s on 4 vCPUs (AMD EPYC).", "r²SCAN relaxation, 6 runs (79 to 81 atoms): 36 to 88 s each on 16 vCPUs (Intel Xeon).", "r²SCAN single point, 6 runs (79 to 81 atoms): 6 to 10 s each on 16 vCPUs (Intel Xeon).", "HSE06 single point, 6 runs (79 to 81 atoms): 19 to 45 s each on 16 vCPUs (Intel Xeon)."]}